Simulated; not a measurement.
{"film": "amorphous InGaZnO₄ of low density (5.53 g/cm³)", "defect": "an added H₂ molecule", "series": "H₂ molecules in amorphous InGaZnO₄ of low density (5.53 g/cm³), from site to site", "method": "Plane-wave PAW DFT in our DFT code, at the one k-point (¼, ¼, ¼) and at the film's own fixed lattice. r²SCAN found the structures, with the middle of a smooth cutoff at 330 eV in the searches and then at 540 eV. HSE06, DD-PBE0 and HISS are single points at those structures, at 510 eV. DD-PBE0 has 1/ε∞ = 0.292 of exact exchange, by the film's calculated ε∞, and HISS is a double range-separated hybrid. An even number of electrons was relaxed without spin, and then tested for a lower magnetic state in r²SCAN, but in the hybrids only at saddles with a narrow gap. \"HSE06, relaxed\" is no single point, but has each structure converged again in HSE06. At each charge DFT relaxed starting structures about the site, and for a full shell that stayed there a learned potential proposed more. The lowest form at the site was taken, which needn't be the lowest in the cell. Where hops were searched, it then settled, step by step, into any lower minimum that it reaches with its electrons kept, either over less than 0.2 eV or, if that minimum is no hop away, by a way no higher than its lowest hop. Values are for the settled form unless they say otherwise. Only intact H₂ was searched, and a split pair may lie lower. Its turning is treated as a harmonic vibration, which is crude in a wide void. A hop moves an O or H by over 1.5 Å to another site, or changes what an H is bonded to. It keeps any trapped electrons at every minimum and saddle on its way, and in r²SCAN has a barrier back of at least 0.15 eV. Its barrier is r²SCAN's highest saddle over the start, with no zero-point energy or correction for images. Where it has several, those within 0.1 eV of that one were tested too, and some lower ones, as where its prefactor is large. Its rate adds the waiting time over any of them that lengthens the wait by a quarter or more in some method. An untested one may still be the slowest. A rate is along that one way, and counts no time in any minimum but the start. A hop's end may fall further. A single hop may be undone, so these aren't the activation energies of diffusion. Climbing-image nudged elastic bands (NEBs) ran towards the likeliest neighbouring minima. A saddle was sought at each hump, and any that converged was relaxed down both sides, until saddles, or NEBs with no hump, joined the two ends, or a few rounds had run. The lowest hops found are given, with each sort of end in turn. Rates are from harmonic transition-state theory with quantum modes and no thermal expansion, times Skodje and Truhlar's tunnelling factor for a parabolic barrier. A prefactor is one saddle's rate divided by exp(−barrier/kT), so it includes the zero-point energy, which the barrier leaves out. Every method's rate has r²SCAN's prefactor, in which any other mode within 15 cm⁻¹ of zero counts as 15. The modes are the whole cell's, at the lower cutoff. Structures and charges are r²SCAN's. In, Ga and Zn count as bonded to O within 2.65, 2.35 and 2.5 Å, and to H within 2.45, 2.2 and 2.25. A bond to O is broken or made if it passes that by 0.15 Å on both sides. Coordinates are in Å from the O, the vacant site, the H or the middle of two H.", "film's_making": "The film is modelled by 8 cubic, periodic and stoichiometric cells of 168 atoms, with no surface and no hydrogen of their own. A learned potential cooled each from a melt, at 10 K/ps from 1,900 to 700 K, in a swollen box that it then released, which left it less dense, with wider voids. r²SCAN relaxed the cells to zero pressure, though a cube keeps a shear stress of about 1 GPa, and aged them: it put a vacancy (neutral, and +2) or a proton at each O, or a hydride beside each metal atom, relaxed, undid that and relaxed again, and kept any form that was over 0.04 eV lower with no O–O or metal–metal bond. A wider search can still find lower ones. A sputtered or ALD film isn't made so, and its structure may differ.", "known_errors": "At 34 sites r²SCAN's search was repeated with twice the effort and another seed. Of their 50 lowest barriers, 37 stayed within 0.05 eV. The rest moved by a median of 24%, and three several-fold, mostly as the defect began in another form. At the full cutoff and with opposite finite differences, 12 hops' r²SCAN prefactors moved by 0.08 of a decade (root mean square; 20%), but the harmonic approximation itself wasn't tested. Converged again in cells eight times as large, in r²SCAN at the lower cutoff, 61 barriers moved by 0.10 eV (root mean square; 12% of their mean), and most where the defect rearranges the film widely. Nine more had saddles whose filled level lay over r²SCAN's conduction edge or within 0.3 eV of it, and at least four of those ionised. Even with their electrons kept at the defect, the nine fell by 25% on average (17% in HSE06 at those structures), and two by over 75%. At the same structures, 31 r²SCAN barriers differed in VASP by 0.05 eV (root mean square; 6%). Against the RPA at the same structures, 36 barriers of defects with H were on average 12% lower in r²SCAN, and 7 to 8% in HSE06 and DD-PBE0, while HISS's scattered by 12%. For 24 of bare vacancies, the root mean square difference was 5% in HSE06 and DD-PBE0, 10% in r²SCAN and 14% in HISS.", "lab_check": "We found no measured barrier or rate that is known to be this defect's, so these values are unchecked. Models of films' anneals and transistors' drift that were built on like calculations have missed their tests against measurements.", "cell": {"atoms": "In24 Ga24 Zn24 O96", "side_Å": 13.27, "film's_density_g/cm³": 5.53}, "site": "cell 6, site 97, an O that was chosen beside its cell's widest void", "charges": [{"charge": "0", "start": {"hydrogen_is": "H₂", "hydrogen": [{"nearest_O_Å": 2.654, "other_H_Å": 0.747, "Bader_charge_e": 0.0}, {"nearest_O_Å": 2.704, "other_H_Å": 0.747, "Bader_charge_e": 0.0}]}, "search": "66 relaxations at neighbouring places, 76 NEBs and 80 saddles", "hops": [{"hop": "H₂ moves to another place", "saddles_on_the_way": 1, "H_moves_Å": [4.93, 5.3], "film's_change": {"furthest_move": "O by 0.09 Å"}, "saddle": {"its_unstable_mode_moves_most": "H", "hydrogen": [{"nearest_O_Å": 2.083, "other_H_Å": 0.75, "Bader_charge_e": -0.02}, {"nearest_O_Å": 2.086, "other_H_Å": 0.75, "Bader_charge_e": -0.01}], "atoms_within_3.5_Å_of_the_moving_H_xyz": "H 0.00 0.00 0.00; H -0.47 -0.57 0.10; O 0.86 1.45 -1.23; Zn 0.42 -0.01 -2.42; Ga 2.20 1.39 0.00; O 1.43 1.56 1.65; O -1.60 -2.15 0.85; O -1.39 0.47 2.42; In -0.47 -1.42 2.43; O -0.23 -1.82 -2.23; In -0.54 2.28 1.78; O 3.29 -0.14 -0.28; In -1.12 -3.12 -0.86; Zn 0.05 3.20 -1.23", "imaginary_wavenumber_cm⁻¹": 212}, "end": {"hydrogen_is": "H₂", "hydrogen": [{"nearest_O_Å": 2.5, "other_H_Å": 0.748, "Bader_charge_e": -0.03}, {"nearest_O_Å": 2.387, "other_H_Å": 0.748, "Bader_charge_e": 0.02}]}, "end_over_the_start_eV": {"r²SCAN": 0.21, "HSE06": 0.23, "DD-PBE0": 0.21, "HISS": 0.17, "HSE06, relaxed": 0.24}, "barrier_eV": {"r²SCAN": 0.5, "HSE06": 0.54, "DD-PBE0": 0.52, "HISS": 0.5, "HSE06, relaxed": 0.54}, "barrier's_range_across_methods": {"eV": 0.04, "percent_of_their_mean": 8}, "zero-point_change_eV": 0.07, "rates": {"100 °C": {"prefactor_THz": 0.05, "log10_of_the_rate_per_second": {"r²SCAN": 3.9, "HSE06": 3.4, "DD-PBE0": 3.6, "HISS": 4.0, "HSE06, relaxed": 3.4}, "range_in_decades": 0.6, "H's_rate_over_D's": 1.2}, "250 °C": {"prefactor_THz": 0.063, "log10_of_the_rate_per_second": {"r²SCAN": 6.0, "HSE06": 5.6, "DD-PBE0": 5.8, "HISS": 6.0, "HSE06, relaxed": 5.6}, "range_in_decades": 0.4, "H's_rate_over_D's": 1.3}, "400 °C": {"prefactor_THz": 0.069, "log10_of_the_rate_per_second": {"r²SCAN": 7.1, "HSE06": 6.8, "DD-PBE0": 6.9, "HISS": 7.1, "HSE06, relaxed": 6.8}, "range_in_decades": 0.3, "H's_rate_over_D's": 1.3}}}, {"hop": "from H₂ to one H on metal and a hydroxyl", "saddles_on_the_way": 1, "H_moves_Å": [0.76, 2.07], "film's_change": {"furthest_move": "Zn by 1.10 Å", "move_over_0.5_Å": "1 Zn", "bonds_broken": "1 Zn–O"}, "saddle": {"its_unstable_mode_moves_most": "H", "hydrogen": [{"nearest_O_Å": 2.255, "its_metals": "Zn at 1.78 Å (3 O)", "other_H_Å": 0.976, "Bader_charge_e": -0.37}, {"nearest_O_Å": 1.292, "next_O_Å": 2.76, "between_those_O_Å": 2.97, "nearest_O's_metals": "Zn at 2.13 Å (4 O), In at 2.13 Å (6 O), In at 2.13 Å (5 O)", "other_H_Å": 0.976, "Bader_charge_e": 0.39}], "atoms_within_3.5_Å_of_the_moving_H_xyz": "H 0.00 0.00 0.00; H -0.01 -0.34 0.91; O 0.02 0.19 -1.28; Zn -1.93 -0.65 -1.08; Zn -0.28 -2.10 0.93; In 1.98 -0.63 -1.37; O 1.16 -2.45 -0.52; O -2.63 0.97 -0.30; O 2.82 0.53 0.11; O -2.17 -2.07 0.27; In 0.32 1.96 -2.42", "imaginary_wavenumber_cm⁻¹": 873}, "end": {"hydrogen_is": "one H on metal and a hydroxyl", "hydrogen": [{"nearest_O_Å": 2.665, "its_metals": "Zn at 1.57 Å (3 O)", "other_H_Å": 1.939, "Bader_charge_e": -0.41}, {"nearest_O_Å": 0.977, "next_O_Å": 2.48, "between_those_O_Å": 2.84, "nearest_O's_metals": "In at 2.16 Å (6 O), In at 2.18 Å (5 O), Zn at 2.29 Å (4 O)", "other_H_Å": 1.939, "Bader_charge_e": 0.6}]}, "end_over_the_start_eV": {"r²SCAN": 0.52, "HSE06": 0.45, "DD-PBE0": 0.43, "HISS": 0.38, "HSE06, relaxed": 0.45}, "barrier_eV": {"r²SCAN": 0.9, "HSE06": 0.92, "DD-PBE0": 0.92, "HISS": 0.94, "HSE06, relaxed": 0.92}, "barrier's_range_across_methods": {"eV": 0.04, "percent_of_their_mean": 4}, "zero-point_change_eV": 0.03, "rates": {"100 °C": {"prefactor_THz": 0.87, "log10_of_the_rate_per_second": {"r²SCAN": -0.3, "HSE06": -0.4, "DD-PBE0": -0.6, "HISS": -0.8, "HSE06, relaxed": -0.5}, "range_in_decades": 0.5, "H's_rate_over_D's": 2.6}, "250 °C": {"prefactor_THz": 0.48, "log10_of_the_rate_per_second": {"r²SCAN": 3.0, "HSE06": 2.9, "DD-PBE0": 2.8, "HISS": 2.6, "HSE06, relaxed": 2.8}, "range_in_decades": 0.4, "H's_rate_over_D's": 2.3}, "400 °C": {"prefactor_THz": 0.33, "log10_of_the_rate_per_second": {"r²SCAN": 4.8, "HSE06": 4.7, "DD-PBE0": 4.6, "HISS": 4.4, "HSE06, relaxed": 4.6}, "range_in_decades": 0.3, "H's_rate_over_D's": 2.1}}}, {"hop": "from H₂ to one H on metal and a hydroxyl", "saddles_on_the_way": 1, "H_moves_Å": [0.77, 1.42], "film's_change": {"furthest_move": "Zn by 1.10 Å", "move_over_0.5_Å": "1 Zn", "bonds_broken": "1 Zn–O", "bonds_made": "1 In–O"}, "saddle": {"its_unstable_mode_moves_most": "H", "hydrogen": [{"nearest_O_Å": 2.262, "its_metals": "Zn at 1.79 Å (3 O)", "other_H_Å": 0.989, "Bader_charge_e": -0.38}, {"nearest_O_Å": 1.283, "next_O_Å": 2.9, "between_those_O_Å": 3.28, "nearest_O's_metals": "Zn at 2.05 Å (4 O), In at 2.14 Å (6 O), In at 2.16 Å (5 O)", "other_H_Å": 0.989, "Bader_charge_e": 0.4}], "atoms_within_3.5_Å_of_the_moving_H_xyz": "H 0.00 0.00 0.00; H -0.80 -0.46 0.36; O 1.11 0.37 -0.53; In 0.64 -0.76 -2.29; Zn 2.28 -0.61 0.83; Zn -1.44 -2.11 0.15; O -0.09 -2.56 -1.36; O -1.29 -0.05 -2.64; O 1.70 -2.42 0.86; In 1.69 2.21 -1.50; O 2.53 0.71 2.18", "imaginary_wavenumber_cm⁻¹": 891}, "end": {"hydrogen_is": "one H on metal and a hydroxyl", "hydrogen": [{"nearest_O_Å": 2.536, "its_metals": "Zn at 1.59 Å (3 O)", "other_H_Å": 1.635, "Bader_charge_e": -0.43}, {"nearest_O_Å": 0.99, "next_O_Å": 2.99, "between_those_O_Å": 3.23, "nearest_O's_metals": "Zn at 2.13 Å (4 O), In at 2.19 Å (5 O), In at 2.20 Å (6 O)", "other_H_Å": 1.635, "Bader_charge_e": 0.59}]}, "end_over_the_start_eV": {"r²SCAN": 0.7, "HSE06": 0.65, "DD-PBE0": 0.64, "HISS": 0.6, "HSE06, relaxed": 0.65}, "barrier_eV": {"r²SCAN": 0.97, "HSE06": 1.01, "DD-PBE0": 1.03, "HISS": 1.08, "HSE06, relaxed": 1.01}, "barrier's_range_across_methods": {"eV": 0.11, "percent_of_their_mean": 11}, "zero-point_change_eV": 0.0, "rates": {"100 °C": {"prefactor_THz": 2.5, "log10_of_the_rate_per_second": {"r²SCAN": -0.7, "HSE06": -1.2, "DD-PBE0": -1.5, "HISS": -2.2, "HSE06, relaxed": -1.2}, "range_in_decades": 1.5, "H's_rate_over_D's": 2.9}, "250 °C": {"prefactor_THz": 1.1, "log10_of_the_rate_per_second": {"r²SCAN": 2.7, "HSE06": 2.4, "DD-PBE0": 2.1, "HISS": 1.6, "HSE06, relaxed": 2.4}, "range_in_decades": 1.1, "H's_rate_over_D's": 2.5}, "400 °C": {"prefactor_THz": 0.71, "log10_of_the_rate_per_second": {"r²SCAN": 4.6, "HSE06": 4.3, "DD-PBE0": 4.1, "HISS": 3.8, "HSE06, relaxed": 4.3}, "range_in_decades": 0.8, "H's_rate_over_D's": 2.2}}}], "notes": ["It also shifts to and from a neighbouring place, over less than 0.2 eV and with too low a barrier back to count as a hop."]}], "note_on_the_runs": "A run of rough relaxations has up to four, with the time of all and the steps of the longest.", "run_times": ["rough r²SCAN relaxations of a search, in our DFT code, 18 runs (170 atoms): 108 to 717 s each on 8 vCPUs (AMD EPYC, Intel Xeon).", "rough r²SCAN bands, with their saddles and descents, in our DFT code, 76 runs (170 atoms): 76 to 3,182 s each on 8 vCPUs (AMD EPYC, Intel Xeon).", "r²SCAN saddle search and single point, in our DFT code, 3 runs (170 atoms): 278 to 311 s each on 8 vCPUs (AMD EPYC).", "single points in HSE06, DD-PBE0, HISS, with the search for lower states, in our DFT code, 6 runs (170 atoms): 38 to 58 s each on one H200.", "HSE06 saddle search and single point, in our DFT code (170 atoms): 32 s on one H100.", "r²SCAN relaxation and single point, in our DFT code, 3 runs (170 atoms): 266 to 361 s each on 8 vCPUs (AMD EPYC).", "HSE06 relaxation and single point, in our DFT code, 3 runs (170 atoms): 22 to 29 s each on one H200.", "the whole cell's rough r²SCAN force constants, by finite differences, in our DFT code, 4 runs (170 atoms): 181 to 197 s each on one H200.", "HSE06 saddle search and single point, in our DFT code, 2 runs (170 atoms): 31 to 49 s each on one H200."]}